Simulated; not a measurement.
{"material": "Fm-3m Au(111) on Pnma SrCaGe(100)", "family": "metals on semiconductors and insulators", "design": {"substrate": "SrCaGe", "film": "Au", "fit": 1}, "method": "One abrupt interface between two stoichiometric slabs in vacuum, at 0 K, with the film strained to the substrate. Indices are on the axes of each space group's standard setting. Each crystal was relaxed beforehand in r²SCAN+rVV10 in VASP. The learned potential PET-MAD ranked its faces and endings, and with D3 chose the arrangement, and but for magnetic metals and some other magnets set the film's thinning and inner displacements and each slab's far face, which DFT holds as they are. r²SCAN+rVV10 in our DFT code (PAW, 480 eV, dipole correction) relaxed up to 6 Å on each side of the interface, and the same atoms of each slab alone, for up to three pairs of endings. The values are those of the pair with the highest work of separation less the cost of its two cuts, which is the potential's less what the bare slabs gain in DFT. Band edges are those of the unstrained bulk crystals in HSE06, plus any spin–orbit shift from r²SCAN in VASP, lined up by the atoms' potentials in each slab's middle, and followed to the interface along any field there.", "check_against_measurements": {"summary": "The barriers were compared with published measurements on 249 pairs, whatever face was measured and with a pair's two barriers related by its measured gap, and were 0.45 eV off for electrons and 0.53 for holes (root mean square), with the largest misses on wide gaps. Their differences between two substrates under one metal beat predicting none, though for electrons only narrowly without the gaps of over 5 eV, but those between two metals on one substrate didn't: they were 0.44 eV off against 0.38, though 70% of those measured at 0.2 eV or more had the right sign. The works were compared with those of 62 pairs, mostly from liquid drops on ceramics or glass and then raised by 28% (the median by which the solid metals' calculated surface energies exceed their liquids' measured surface tensions), and were 0.76 J/m² too high on average, most of all on nitrides, SiC and diamond, and their differences were worse than predicting none (1.04 against 0.54 J/m²). The dipole is unchecked. Where two metals' barriers were calculated to differ by 0.65 eV or more, the measured difference was typically a third of that, so a ranking of metals is the calculation's, and may not hold in real contacts. The 25 electron barriers that were calculated at 0.6 eV or less, with 1.5 eV or more for holes, were 0.5 eV too low on average. About a fifth of the library was added after this comparison: most of its magnets, ordered alloys and semimetals, every crystal of over 24 atoms, and those with Pr, Nd or a noble gas. Eleven electron barriers with those metals, seven of them Cr's, were then 0.77 eV off, or 0.43 without Cr on BN, which was 2.2 eV too low. Three more were stopped unfinished.", "properties": {"electron barrier": {"bar": "missed, with an error in a change of substrate of 0.63 eV, against a bar of 0.40 and 1.31 for predicting no change", "least_change_taken_as_resolved": "0.65 eV"}, "hole barrier": {"bar": "missed, with an error in a change of substrate of 0.80 eV, against a bar of 0.40 and 1.71 for predicting no change", "least_change_taken_as_resolved": "0.8 eV"}}, "failed": {"a barrier's change between two metals on one substrate": "an error of 0.44 eV, against a bar of 0.40 and 0.38 for predicting no change", "work of separation": "an error in a change of 1.04 J/m², against a bar of 0.45 and 0.54 for predicting no change"}}, "warnings": ["Nothing tests how far the two crystals would react in time, or whether this interface could be grown. Other faces, endings or oxygen contents can give very different values."], "caution": "Some of these results are doubtful; see the notes after them.", "substrate": {"formula": "SrCaGe", "space_group": "Pnma", "lattice_lengths_A": [8.089, 4.923, 9.116], "face": "(100)", "cells_in_the_ending": 1, "outer_planes_before_relaxing": "Sr, Ca at 1.0 Å, Ge₂ at 1.8 Å, Ca at 2.7 Å", "on_the_relaxed_bare_face": "each element's outermost atom lies at a depth of 0.0 Å for Sr, 0.6 Å for Ca and 1.3 Å for Ge", "hse06_gap_eV": 0.86, "r2scan_rvv10_gap_without_spin_orbit_coupling_eV": 0.73, "spin_orbit_coupling_included": true, "bare_ionisation_energy_eV": 2.44, "bare_electron_affinity_eV": 1.59}, "film": {"formula": "Au", "space_group": "Fm-3m", "lattice_lengths_A": [4.112, 4.112, 4.112], "face": "(111)", "cells_in_the_ending": 1, "outer_planes_before_relaxing": "Au, Au at 2.4 Å", "note": "The lattice lengths are the unstrained crystal's, and the bare levels the strained film's.", "bare_work_function_eV": 5.26}, "fit": "6 cells of Au(111) on 1 of SrCaGe(100), with [1-21] along [010], in 44.9 Å² and 66 atoms; the film is strained by +4.5% and −2.2% in the plane and −1.5% along its normal", "values": {"electron_barrier_eV": 0.74, "hole_barrier_eV": 0.12, "work_of_separation_J_per_m2": 1.87, "shortest_distance_across_A": 2.38, "interface_dipole_eV": 2.93}, "standard_errors": {"electron_barrier_eV": 0.2, "hole_barrier_eV": 0.2, "interface_dipole_eV": 0.2}, "definitions": {"electron_barrier_eV": "The substrate's conduction edge less the Fermi level.", "hole_barrier_eV": "The Fermi level less the substrate's valence edge.", "work_of_separation_J_per_m2": "The energy to part the interface into two relaxed slabs, with the film still strained.", "shortest_distance_across_A": "The shortest distance between an atom of the substrate and one of the film.", "interface_dipole_eV": "How far joining raises the film's levels against the substrate's, from where a common vacuum level puts them.", "standard_errors": "Rough allowances for tied endings, a field in a slab, charge in r²SCAN's bands or a semimetal's gap on the k-mesh. They aren't statistical, and leave out the method's own error."}, "search": ["the learned potential PET-MAD, with D3's dispersion, relaxed 32 placings, and has a work of separation of 1.85 J/m² for this one", "SrCaGe ends, before relaxing and in one cell of its face, in Sr, Ca at 1.0 Å, Ge₂ at 1.8 Å, Ca at 2.7 Å"], "other_endings": [], "bonding": "shortest distance across 2.38 Å (Au–Ge, the film's atom first); contacts within 1.17 times their covalent radii and 0.7 Å of both atoms' shortest: Au–Ge 2.2 per nm² at 2.38 Å, Au–Ca 8.9 per nm² at 2.98–3.18 Å, Au–Sr 13.4 per nm² at 3.20–3.41 Å", "structure": {"cell_A": [[4.923, 0.0, 0.0], [0.0, 9.116, 0.0], [0.0, 0.0, 50.4]], "symbols": "Sr Ca Ge Ge Ca Sr Sr Ca Ge Ge Ca Sr Sr Ca Ge Ge Ca Sr Sr Ca Ge Ge Ca Sr Sr Ca Ge Ge Ca Sr Sr Ca Ge Ge Ca Sr Au Au Au Au Au Au Au Au Au Au Au Au Au Au Au Au Au Au Au Au Au Au Au Au Au Au Au Au Au Au", "substrate_atoms": 36, "positions_from_the_learned_potential_A": [[1.23, 7.44, 7.67], [1.23, 3.66, 8.31], [3.69, 5.6, 8.89], [1.23, 0.96, 9.51], [3.69, 8.57, 10.07], [3.69, 2.92, 11.03], [1.23, 6.22, 11.41], [1.23, 0.67, 12.49], [3.69, 8.15, 13.11], [1.23, 3.59, 13.39], [3.69, 5.23, 14.08], [3.69, 1.63, 15.1], [1.23, 7.48, 15.45], [1.23, 3.88, 16.47], [3.69, 5.52, 17.16], [1.23, 0.97, 17.43], [3.69, 8.44, 18.12], [3.69, 2.93, 19.14], [1.23, 6.19, 19.49], [1.23, 0.68, 20.51], [3.69, 8.15, 21.2], [1.23, 3.59, 21.48], [3.69, 5.23, 22.17], [3.69, 1.63, 23.19], [1.23, 7.48, 23.54], [1.23, 3.88, 24.56], [3.69, 5.52, 25.25], [1.23, 0.97, 25.52], [3.71, 8.45, 26.16], [3.62, 2.85, 27.29], [1.32, 6.19, 27.63], [1.22, 0.49, 28.81], [3.69, 8.11, 29.06], [0.97, 3.46, 29.2], [4.33, 5.81, 30.8], [3.79, 1.22, 31.77], [3.27, 8.75, 42.73], [1.56, 8.76, 40.36], [2.31, 1.16, 38.02], [3.05, 8.82, 35.65], [1.34, 8.79, 33.3], [3.27, 2.67, 42.73], [1.56, 2.68, 40.36], [2.31, 4.2, 38.02], [3.09, 2.64, 35.65], [1.99, 4.01, 31.29], [0.8, 1.15, 42.73], [4.02, 1.16, 40.36], [4.77, 2.68, 38.02], [0.55, 1.14, 35.67], [1.29, 2.51, 33.43], [3.27, 5.71, 42.73], [1.56, 5.72, 40.36], [2.31, 7.24, 38.02], [3.05, 5.74, 35.71], [1.38, 5.9, 33.27], [0.8, 4.19, 42.73], [4.02, 4.2, 40.36], [4.77, 5.72, 38.02], [0.62, 4.21, 35.66], [3.83, 4.26, 33.39], [0.8, 7.23, 42.73], [4.02, 7.24, 40.36], [4.77, 8.76, 38.02], [0.59, 7.25, 35.69], [3.82, 7.36, 33.32]], "relaxed_positions_A": [[1.23, 7.44, 7.67], [1.23, 3.66, 8.31], [3.69, 5.6, 8.89], [1.23, 0.96, 9.51], [3.69, 8.57, 10.07], [3.69, 2.92, 11.03], [1.23, 6.22, 11.41], [1.23, 0.67, 12.49], [3.69, 8.15, 13.11], [1.23, 3.59, 13.39], [3.69, 5.23, 14.08], [3.69, 1.63, 15.1], [1.23, 7.48, 15.45], [1.23, 3.88, 16.47], [3.69, 5.52, 17.16], [1.23, 0.97, 17.43], [3.69, 8.44, 18.12], [3.69, 2.93, 19.14], [1.23, 6.19, 19.49], [1.23, 0.68, 20.51], [3.69, 8.15, 21.2], [1.23, 3.59, 21.48], [3.69, 5.23, 22.17], [3.69, 1.63, 23.19], [1.23, 7.48, 23.54], [1.23, 3.88, 24.56], [3.69, 5.52, 25.25], [1.23, 0.97, 25.52], [3.71, 8.44, 26.15], [3.62, 2.86, 27.27], [1.33, 6.21, 27.63], [1.24, 0.53, 28.8], [3.7, 8.15, 29.09], [0.97, 3.48, 29.22], [4.31, 5.81, 30.79], [3.77, 1.22, 31.76], [3.27, 8.75, 42.7], [1.57, 8.76, 40.33], [2.32, 1.17, 37.99], [3.06, 8.81, 35.64], [1.33, 8.77, 33.28], [3.27, 2.67, 42.7], [1.57, 2.68, 40.33], [2.32, 4.2, 37.99], [3.1, 2.64, 35.63], [1.98, 4.03, 31.3], [0.81, 1.15, 42.7], [4.03, 1.16, 40.33], [4.78, 2.68, 37.99], [0.57, 1.12, 35.67], [1.26, 2.49, 33.43], [3.27, 5.71, 42.7], [1.57, 5.72, 40.33], [2.32, 7.24, 37.99], [3.05, 5.74, 35.7], [1.37, 5.91, 33.27], [0.81, 4.19, 42.7], [4.03, 4.2, 40.33], [4.78, 5.72, 37.99], [0.63, 4.21, 35.64], [3.83, 4.22, 33.38], [0.81, 7.23, 42.7], [4.03, 7.24, 40.33], [4.78, 8.76, 37.99], [0.59, 7.25, 35.68], [3.81, 7.35, 33.33]], "largest_force_eV_per_A": 0.033}, "notes_on_the_results": {"known_limit": "Against measurements of liquid metals on crystals with a gap, this method's works of separation did worse than predicting no change. They are those of ideal, clean faces, and can be many times the measured ones, above all on diamond, SiC and nitrides. ", "warnings": ["The Fermi level has reached r²SCAN's own valence band, whose carriers hold it back, so the barriers are less sure. The edges are read just behind the relaxed atoms.", "The joined cell has rearranged, moving an atom of Au in Au by 3.0 Å, and another search could end elsewhere.", "The crystals have begun to react or mix, and the values include that. These atoms have lost at least half of their shortest bonds to their own crystal, and are bonded to the other: 1 Au of Au (from Au to Ge)."]}, "run_times": ["structure search with the learned potential PET-MAD and D3 (66 atoms): 87 s on 16 vCPUs (AMD EPYC).", "r²SCAN+rVV10 potentials and edges of a bulk crystal in our DFT code (12 atoms): 16 s on 16 vCPUs (AMD EPYC).", "HSE06 band edges of a bulk crystal in our DFT code (12 atoms): 9 s on 16 vCPUs (AMD EPYC).", "r²SCAN+rVV10 relaxation of a slab in our DFT code, 3 runs (30 to 66 atoms): 36 to 219 s each on 16 vCPUs (Intel Xeon).", "r²SCAN+rVV10 single point of a slab in our DFT code, 3 runs (30 to 66 atoms): 41 to 359 s each on 16 vCPUs (Intel Xeon)."]}